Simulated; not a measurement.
{"formula": "MgMo6Te6", "space_group": "C2/m", "property": "orbital make-up of the electronic states", "method": {"name": "r²SCAN+rVV10, with Löwdin's projections of the states", "program": "our DFT code", "known_error": "In our tests on 61 crystals, our DFT code and VASP agreed within 0.05 eV on a centre and 1 point on a share nine times in ten, but another choice of orbitals often changes a share by 10 to 60% of itself, and typically moves a centre by 0.1 eV, or by 0.3 for an early metal's d and 0.7 for a metal's p."}, "notes": ["Our DFT code projects the states on free atoms' orbitals, made orthogonal by Löwdin's method, and our own script averages over energy, so counts and shares are approximate.", "A shell's centre is the mean energy of the middle 80% of its filled states, over all its element's atoms, and its marks are the means around their 10% and 90% points. Its count includes its share of the bonds, so a formally empty shell has one too.", "Energies are from the Fermi level, and states are counted down to −17 eV. A shell may have gaps between its marks, so its centre is a mean and needn't be a level. Weight in a distant band can pull a mark far out, and the centre too.", "Densities of states are of both spins, and are converged to about 5%, except beside narrow peaks and in dips. Those at the Fermi level are averaged over about 0.1 eV, so beside a steep edge they take in its tail.", "The rest of the states lies in shells that aren't named, such as most elements' outer s, or in no orbital, as between the atoms. Most metals' empty p shells aren't projected on, so their neighbours' counts and shares take in part of that weight.", "These states are calculated without spin–orbit coupling, which would split Te 5p."], "values": {"filled_shells": {"Mo 4d": {"electrons_per_atom": 5.2, "centre_eV": -3.01, "lower_mark_eV": -5.5, "upper_mark_eV": -1.3}, "Te 5s": {"electrons_per_atom": 1.8, "centre_eV": -11.87, "lower_mark_eV": -12.5, "upper_mark_eV": -7.7}, "Te 5p": {"electrons_per_atom": 4.4, "centre_eV": -3.45, "lower_mark_eV": -5.5, "upper_mark_eV": -1.4}}, "states_at_the_fermi_level_per_eV_per_atom": 0.16, "mean_states_per_eV_per_atom_in_ranges_from_the_fermi_level": {"−1.5 to 0 eV": 0.41, "−0.3 to 0 eV": 0.079, "0 to 0.3 eV": 0.18, "0 to 1.5 eV": 0.69}, "shares_at_the_fermi_level_percent": {"Mo 4d": 77, "Te 5p": 18, "the rest": 5}, "states_at_the_fermi_level_per_eV_per_atom_of_its_element": {"Mo 4d": 0.26, "Te 5s": 0.001, "Te 5p": 0.063}}, "structure": {"cell": {"a": 17.92, "b": 4.55, "c": 9.359, "beta": 120.63}, "sites": [["Mg", "2a", 0, 0, 0], ["Mo", "4i", 0.1529, 0, 0.378], ["Mo", "4i", 0.2861, 0, 0.6871], ["Mo", "4i", 0.3125, 0, 0.4351], ["Te", "4i", 0.1192, 0, 0.6399], ["Te", "4i", 0.1783, 0, 0.0966], ["Te", "4i", 0.4641, 0, 0.7526]], "relaxed_in": "r²SCAN+rVV10", "starting_structure": "a guess, made by putting other elements into another crystal's structure, and relaxing or resizing it with learned potentials"}, "ground_state": {"method": "r²SCAN+rVV10", "program": "our DFT code", "energy_above_hull_meV_per_atom": 0, "magnetic_order": "none"}, "notes_on_the_results": {"notes": ["Within 1.5 eV of the Fermi level the density of states, per eV and atom and averaged over about 0.1 eV, is highest (1.38) at −1.40 eV. It stays above half of that from −2.93 to −1.23 eV, which reaches beyond those 1.5 eV. Within 1.5 eV of the Fermi level it is lowest (0.058) at −0.30 eV."]}, "run_times": {"this_property": ["Our DFT code, r²SCAN+rVV10 single point with density of states (13 atoms, 320 k-points, 1,800-point k-mesh for the density of states): 1.9 min on 16 vCPUs (AMD EPYC)."]}}